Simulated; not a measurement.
{"series": "Adsorption of InMe3 on GaN(10-10)", "what_changes": "how the surface is ended", "about": "These values are gathered from the members' own records, and the series may have further members that aren't given here. A pair of members is compared in the methods that have both. The methods disagree on it if two put it in opposite orders, each by more than any stated margin, and it's otherwise too close to tell if one is within that margin. Signs are counted likewise. A percentage is null where the mean size is within the margin. Agreement between methods doesn't show that they're right.", "quantities": [{"quantity": "adsorption energy, in eV", "methods_and_checks": ["Plane-wave PAW DFT, with one adsorbate in a periodic slab's cell. A learned potential proposed the poses, r²SCAN+rVV10 relaxed the best, and the other functionals took its lowest structure, which they relaxed again on metals and left as it was elsewhere, so another form may be lower in them. Each value is for the lowest structure found in which the adsorbate stays whole, counted from the clean slab and the free adsorbate, and is negative for binding. A member that reacted in every start, or in effect in its lowest structure, is missing. Reactions weren't searched for and no barrier was calculated, so a member with no remark on a lower product may be only metastable too. Members can also differ in their cell, as each one's coverage shows, and unlike surfaces in their slab's thickness and in how fully they're ended."], "members": [{"member": "bare GaN(10-10)", "note": "1.0 per nm²; In bonded to the surface's N at 2.32 Å; the search also met a lower product of a reaction, at -3.51 eV in r²SCAN+rVV10; its class is unchecked against measurements", "r²SCAN+rVV10": -1.82, "rev-vdW-DF2": -1.48, "RPBE-D3": -1.38, "HSE06-D3": -1.92, "ωB97M-V": -1.87}, {"member": "GaN(10-10), with one F on each top Ga and one H on each top N", "note": "1.0 per nm²; In partly bonded to the surface's F at 2.44 Å; the search also met a lower product of a reaction, at -1.96 eV in r²SCAN+rVV10; its class is unchecked against measurements", "r²SCAN+rVV10": -0.93, "rev-vdW-DF2": -0.69, "RPBE-D3": -0.68, "HSE06-D3": -0.93, "ωB97M-V": -0.93}, {"member": "GaN(10-10), with one NH₂ on each top Ga and one H on each top N", "note": "1.0 per nm²; In bonded to the surface's N at 2.35 Å; its class is unchecked against measurements", "r²SCAN+rVV10": -1.15, "rev-vdW-DF2": -0.88, "RPBE-D3": -0.94, "HSE06-D3": -1.19, "ωB97M-V": -1.14}, {"member": "GaN(10-10), with one OH on each top Ga and one H on each top N", "note": "1.0 per nm²; In bonded to the surface's O at 2.30 Å; the search also met a lower product of a reaction, at -1.40 eV in r²SCAN+rVV10; its class is unchecked against measurements", "r²SCAN+rVV10": -1.07, "rev-vdW-DF2": -0.82, "RPBE-D3": -0.76, "HSE06-D3": -1.07, "ωB97M-V": -1.04}], "agreement": {"margin": 0.05, "all methods": {"on_each_member's_sign": {"agree": 4, "disagree": 0}, "on_each_pair's_order": {"agree": 6, "disagree": 0}}, "rev-vdW-DF2 against r²SCAN+rVV10": {"on_each_member's_sign": {"agree": 4, "disagree": 0}, "on_each_pair's_order": {"agree": 6, "disagree": 0}, "mean_difference": 0.275, "mean_absolute_difference_as_percent_of_the_mean_size": 22.1, "mean_absolute_difference_in_changes_between_members_as_percent_of_their_mean_size": 11.6}, "RPBE-D3 against r²SCAN+rVV10": {"on_each_member's_sign": {"agree": 4, "disagree": 0}, "on_each_pair's_order": {"agree": 6, "disagree": 0}, "mean_difference": 0.303, "mean_absolute_difference_as_percent_of_the_mean_size": 24.3, "mean_absolute_difference_in_changes_between_members_as_percent_of_their_mean_size": 27.3}, "HSE06-D3 against r²SCAN+rVV10": {"on_each_member's_sign": {"agree": 4, "disagree": 0}, "on_each_pair's_order": {"agree": 6, "disagree": 0}, "mean_difference": -0.035, "mean_absolute_difference_as_percent_of_the_mean_size": 2.8, "mean_absolute_difference_in_changes_between_members_as_percent_of_their_mean_size": 12.4}, "ωB97M-V against r²SCAN+rVV10": {"on_each_member's_sign": {"agree": 4, "disagree": 0}, "on_each_pair's_order": {"agree": 6, "disagree": 0}, "mean_difference": -0.0025, "mean_absolute_difference_as_percent_of_the_mean_size": 1.8, "mean_absolute_difference_in_changes_between_members_as_percent_of_their_mean_size": 9.1}}}]}